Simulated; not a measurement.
{"formula": "La2Ga2Ge", "space_group": "Cmcm", "property": "magnetic ground state among collinear orders", "method": {"name": "r²SCAN", "program": "dft", "known_error": "On metals with no moment on V to Ni or in an f shell in our tests, it told rightly whether a magnet has a net moment or is an antiferromagnet in 4 of 7, gave moments to 7 of 18 that have no magnetic order, and made weak magnets' moments several times too large. Its competing phases and elements may have used any of our builds. Put on one zero, their energies agreed within 0.13 meV per atom in nine of ten, but about one magnetic run in fifty ended in another state."}, "notes": ["The moments are spins alone, and a site's is that within a sphere whose radius is about 0.4 of its atom's shortest bond.", "A label such as La2 counts that element's sites, in the structure's order.", "r²SCAN can give a metal moments that are too large, or that the real one lacks, and can choose the wrong order."], "caution": "Some of these results are doubtful; see the notes after them.", "structure": {"cell": {"a": 4.233, "b": 26.473, "c": 4.47}, "sites": [["La", "4c", 0, 0.0719, 0.25], ["La", "4c", 0, 0.7034, 0.25], ["Ga", "4c", 0, 0.3841, 0.25], ["Ga", "4c", 0, 0.4777, 0.25], ["Ge", "4c", 0, 0.8282, 0.25]], "relaxed_in": "r²SCAN", "starting_structure": "a guess, made by putting other elements into another crystal's structure, and relaxing or resizing it with learned potentials"}, "values": {"magnetic_order": "antiferromagnetic", "kind_of_order_is_decided_in_this_method": false, "net_moment_μB_per_formula_unit": 0.0, "site_moments_μB": {"La2": [0.17, -0.17]}, "list_of_orders": [{"order": "the ground state's order (spins opposed in none of the La2–La2 pairs at 7.45 Å and all at 11.02 Å)", "energy_meV_per_magnetic_atom": -2.1}, {"order": "parallel spins", "energy_meV_per_magnetic_atom": 0}, {"order": "spins opposed in all of the La2–La2 pairs at 7.45 Å and all at 11.02 Å (0.2 μB on only half of the La)", "energy_meV_per_magnetic_atom": 8.7}, {"order": "no moments", "energy_meV_per_magnetic_atom": 55}]}, "ground_state": {"method": "r²SCAN", "program": "dft", "energy_above_hull_meV_per_atom": 10}, "notes_on_the_results": {"notes": ["By their coarse meshes of k-points, the list's energies can be several meV off.", "The magnetic order is undecided, since the lowest states are too close to rank with confidence. One of them has a net moment of 0.5 μB per formula unit, and the values are for another. Spins are parallel out to 9.89 Å, and opposed in all of the La2–La2 pairs at 11.00 Å and in none at 11.09 Å. The spins form (010) layers 2.5 to 10.8 Å apart, two up and two down.", "This is the lowest state found from ten collinear starts. The list's distances and energies, per magnetic atom, are from rougher runs with fewer k-points, on the structure relaxed from parallel spins. With the two compared states relaxed and with the full k-points, this state lies 2.1 meV per magnetic atom below parallel spins. The atoms that count as magnetic here are half of the La."]}}